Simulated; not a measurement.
{"reaction": "MoOCl3 + CH3OH → Mo(CH3O)(OH)Cl3", "what": "Addition in the gas: the H–CH3O bond of CH3OH adds across Mo=O, with CH3O going to Mo.", "about": "One reaction of two uncharged molecules in the gas. The first is a precursor for atomic layer or chemical vapour deposition, a fragment of one or the product of its earlier exchanges, and the other a co-reactant, etchant, by-product or radical that it may meet. Such reactions run where doses overlap, and are only analogues of those on a surface. The reaction was listed by rule, so the same pair may react faster in another way, and its molecules may never have been made. Each is taken as a monomer, though some, such as BH3 and many of Al's, dimerise. Formulas show which atoms are joined, and no multiple bonds.", "method": {"program": "PySCF 2.15.1, in Gaussian basis sets with density fitting. Elements beyond Kr have scalar-relativistic core potentials, and lighter ones no relativity.", "search": "The learned potential OrbMol-v2 searched each molecule's shapes, conformers and spins. It sought the path from random guesses with the bonds half made, and by drawing the free molecules together, and followed each saddle down on both sides. Isomers of one complex are taken to interconvert freely.", "structures": "The lowest few forms of each molecule and the lowest path's saddles were relaxed in ωB97X-D3(BJ), in def2-TZVP with def2-SVP on C and H. So were that path's intermediates, and the reactants' complex and the deepest one where the potential binds them by over 34 kJ/mol, in one whole spin. That functional also gave the harmonic vibrations (by finite differences), the dipoles, the Mayer bond orders and the Hirshfeld charges, whose free atoms are spherical, spin-restricted Hartree–Fock ones.", "energies": "Single points on those structures in def2-TZVPD, with no counterpoise correction. ωB97M-V is the main method, and each molecule has the spin that is lowest in it. Open shells are unrestricted, and so is a singlet saddle, pair's complex or molecule with a partly filled d shell, where ωB97X-D3(BJ) finds that lower. Those states were tested for stability only in that functional, from which the others start. The d⁰ molecules of Cr, Ru and Os were tested too, unless a doubt says otherwise, but are taken as open shells only where all four functionals prefer that by 8 kJ/mol or more, since exact exchange favours it. Other singlet molecules are restricted and untested. r²SCAN has no exact exchange, and usually puts barriers too low. Spin–orbit coupling is left out, but for the levels of free O, OH and halogen atoms, which are from separate first-order PBE0 runs in our DFT code.", "CCSD(T)": "On restricted Hartree–Fock orbitals with a frozen core, in def2-TZVPP, plus MP2's change on going to def2-QZVPP. It isn't extrapolated to a complete basis. Transition metals' outer s and p shells, and the d shells of Ga to Br and In to I, are correlated in these valence bases with no counterpoise correction, which overbinds their saddles and complexes (by up to 26 kJ/mol, or 39%, in a few tests in MP2).", "thermal_terms": "Ideal gases at 1 bar, of rigid rotors with unscaled harmonic vibrations, each in one conformer. The entropy of modes under about 100 cm⁻¹ is damped by Grimme's formula. All the methods share these terms.", "rates": "Transition-state theory from the free reactants over each saddle, with Eckart's tunnelling. That is in series with their meeting, as hard spheres 5 Å across, and with the products' parting, by detailed balance with such a meeting (or for a single product, with its falling apart at kT/h). They're forward rates, in the limit of high pressure, with any complex in a steady state. An error of 10 kJ/mol changes one eightfold at 300 °C. The shared entropies' error can be tenfold too, and isn't in the spread."}, "known_errors": ["Against measurements on small molecules, ωB97M-V missed three of our five marks. Its reaction enthalpies are off by 7 kJ/mol on average (8%) in 27 cases with no transition metal, which passed, and by 20 (24%) in 14 with one, which missed. Its 16 rates of abstraction are off threefold on average, which passed. Its 12 other rates are off twentyfold, and their changes between like cases by 106%, which missed. The worst are its only two of transition metals: Ti(NMe2)4 with NH3 is ten million times too slow, for no known reason, and Fe(CO)4 with H2, which changes spin, 20,000 times too fast. Its 20 activation energies are off by 7 kJ/mol (42%), which missed. In that order CCSD(T), which lacks that Ti case, is off by 6%, 16%, elevenfold, eightfold and 21%. Four more cases have no calculated rate. Nearly all the rates are of silanes and germanes, and none is of Mo, W, Ru, Rh or Ir, nor of an exchange between centres, a silylation, an addition to an oxo or a transfer of O.", "In 47 random cases with a rate, most of them small, a separate search from other random starts gave one over ten times higher in 1 (2%), by 300,000 times, and over ten times lower in 2.", "DFT refines only the potential's lowest saddle for a stage, unless that fails. "], "molecules": {"MoOCl3": {"spin": "doublet", "charges_e": ["Mo +0.76"], "dipole_D": 0.93, "symmetry_number": 1}, "CH3OH": {"spin": "singlet", "reacting_bonds": ["H–O 0.96 Å, order 0.98"], "dipole_D": 1.78, "symmetry_number": 1}, "Mo(CH3O)(OH)Cl3": {"spin": "doublet", "reacting_bonds": ["Mo–O 1.78 Å, order 1.14", "H–O 0.97 Å, order 0.93"], "charges_e": ["Mo +0.79"], "dipole_D": 4.31, "symmetry_number": 1}}, "the_parted_bond_in_the_product": "H–O 3.70 Å, order 0.00", "reaction_enthalpy_at_298_K_kJ_mol": {"ωB97M-V": -29.2, "PW6B95-D3(BJ)": -32.0, "PBE0-D3(BJ)": -34.9, "r²SCAN-D4": -44.7, "CCSD(T)": -17.3, "range": "27.4 kJ/mol, 87% of their mean size", "signs": "agree"}, "of_which_zero_point_kJ_mol": 5.2, "reaction_entropy_at_298_K_J_mol_K": -169.7, "ωB97M-V_reaction_free_energy_at_1_bar_kJ_mol": {"100 °C": 34.4, "200 °C": 51.5, "300 °C": 68.4, "400 °C": 85.0}, "paths": [{"whole_spin": "doublet", "tries": 192, "path": "The lowest found. A lower one may exist.", "stages": [{"saddle_between": "the reactants' complex and the product, by descents in DFT", "imaginary_mode_cm-1": "1748i", "enthalpy_over_the_free_reactants_at_298_K_kJ_mol": {"ωB97M-V": 67.4, "PW6B95-D3(BJ)": 62.6, "PBE0-D3(BJ)": 55.6, "r²SCAN-D4": 42.3, "CCSD(T)": 72.7, "range": "30.4 kJ/mol, 51% of their mean size", "signs": "agree"}, "of_which_zero_point_kJ_mol": -5.4, "entropy_at_298_K_J_mol_K": -176.3, "parting": ["H–O 1.31 Å, order 0.33"], "forming": ["Mo–O 2.07 Å, order 0.61", "H–O 1.15 Å, order 0.56"], "charge_on_the_first_reactants_atoms_e": 0.01, "spin_on_them": 0.95, "structure_Å": "Mo 0.00 0.00 0.00; Cl -1.04 0.79 1.84; Cl 1.94 -0.56 0.93; Cl -1.45 -1.69 -0.30; O -0.27 1.44 -0.98; C 0.66 -1.42 -2.78; H -0.39 -1.58 -3.10; H 1.29 -1.23 -3.66; H 1.01 -2.34 -2.28; O 0.75 -0.32 -1.90; H 0.20 0.87 -1.86"}], "lowest_complexes_found": [{"what": "the reactants' complex", "enthalpy_over_the_free_reactants_at_298_K_kJ_mol": {"ωB97M-V": -102.0, "PW6B95-D3(BJ)": -92.8, "PBE0-D3(BJ)": -94.6, "r²SCAN-D4": -95.0, "range": "9.2 kJ/mol, 10% of their mean size", "signs": "agree"}, "entropy_at_298_K_J_mol_K": -170.0, "parting": ["H–O 0.97 Å, order 0.93"], "forming": ["Mo–O 2.18 Å, order 0.34", "H–O 3.29 Å, order 0.00"], "charge_on_the_first_reactants_atoms_e": -0.23, "spin_on_them": 0.98}]}], "rates": {"°C": [100, 200, 300, 400], "log10_rate_constant_cm3_per_molecule_and_s": {"ωB97M-V": [-24.0, -22.3, -21.0, -20.1], "PW6B95-D3(BJ)": [-23.3, -21.8, -20.6, -19.7], "PBE0-D3(BJ)": [-22.4, -21.0, -20.0, -19.2], "r²SCAN-D4": [-20.6, -19.6, -18.8, -18.2], "CCSD(T)": [-24.7, -22.9, -21.5, -20.5], "range": [4.1, 3.3, 2.7, 2.3]}, "ωB97M-V_log10_chance_per_collision": [-14.6, -13.0, -11.8, -10.9], "ωB97M-V_limited_at_300_°C_by": "a saddle", "ωB97M-V_tunnelling_factor_at_the_highest_saddle": [13.0, 4.1, 2.5, 1.9]}, "doubts": ["A single product has to lose its energy in collisions, so at a reactor's low pressure the rate can be far lower, or the product may fall apart in another way."], "run_times": ["search over shapes, conformers and spins, with the learned potential OrbMol-v2, 3 runs (5 to 11 atoms): 12 to 49 s each on 4 vCPUs (AMD EPYC).", "ωB97X-D3(BJ) relaxations and vibrations, and single points in four functionals, in PySCF (5 atoms): 859 s on 16 vCPUs (AMD EPYC).", "ωB97X-D3(BJ) relaxations and vibrations, and single points in four functionals, in PySCF (6 atoms): 31 s on 4 vCPUs (AMD EPYC).", "ωB97X-D3(BJ) relaxations and vibrations, and single points in four functionals, in PySCF (11 atoms): 1,631 s on 8 vCPUs (AMD EPYC).", "search for a reaction's path, with the learned potential OrbMol-v2, 2 runs (11 atoms): 233 to 423 s each on 16 vCPUs (AMD EPYC).", "ωB97X-D3(BJ) saddle search and vibrations, and single points in four functionals, in PySCF (11 atoms): 3,499 s on 8 vCPUs (AMD EPYC).", "ωB97X-D3(BJ) relaxation of a complex, its vibrations, and single points in four functionals, in PySCF (11 atoms): 1,345 s on 8 vCPUs (AMD EPYC).", "CCSD(T) in a triple-zeta basis, and MP2 in that and a quadruple-zeta one, in PySCF, 2 runs (11 atoms): 8,425 to 14,056 s each on 32 vCPUs (AMD EPYC).", "CCSD(T) in a triple-zeta basis, and MP2 in that and a quadruple-zeta one, in PySCF (5 atoms): 1,049 s on 16 vCPUs (AMD EPYC).", "CCSD(T) in a triple-zeta basis, and MP2 in that and a quadruple-zeta one, in PySCF (6 atoms): 21 s on 4 vCPUs (AMD EPYC)."]}